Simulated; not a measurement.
{"series": "Pairs of N on a site of O with a defect on a site of O in bixbyite In2O3, at the charge +3", "what_changes": "the partner", "about": "These values are gathered from the members' own records, and the series may have further members that aren't given here. A pair of members is compared in the methods that have both. The methods disagree on it if two put it in opposite orders, each by more than any stated margin, and it's otherwise too close to tell if one is within that margin. Signs are counted likewise. A percentage is null where the mean size is within the margin. Agreement between methods doesn't show that they're right.", "quantities": [{"quantity": "the relaxation volume with the Fermi level tied to the conduction band's edge, in Å³", "methods_and_checks": ["Plane-wave PAW DFT, from supercells' stresses, with each method on its own lattice. Against measurements, and as a share of their mean size, HSE06 missed the volumes of 12 dopants in Si, Ge, GaAs and diamond by 20% on average, the pressure shifts of 16 levels in Si, Ge, GaAs and InP by 19%, and the traceless dipoles of 6 defects in Si and diamond by 26%, with every clear sign right. Most of those levels' shifts are largely the band's own. No other host was checked, and so no oxide or nitride."], "members": [{"member": "C on a site of O", "HSE06": 31.3, "DD-r²SCAN": 29.4, "r²SCAN": 30.0}, {"member": "N on a site of O", "HSE06": 32.2, "DD-r²SCAN": 30.6, "r²SCAN": 30.5}], "agreement": {"margin": 0.7, "all methods": {"on_each_member's_sign": {"agree": 2, "disagree": 0}, "on_each_pair's_order": {"agree": 0, "disagree": 0, "too_close_to_tell": 1}}, "DD-r²SCAN against HSE06": {"on_each_member's_sign": {"agree": 2, "disagree": 0}, "on_each_pair's_order": {"agree": 1, "disagree": 0}, "mean_difference": -1.75, "mean_absolute_difference_as_percent_of_the_mean_size": 5.5, "mean_absolute_difference_in_changes_between_members_as_percent_of_their_mean_size": 33.3}, "r²SCAN against HSE06": {"on_each_member's_sign": {"agree": 2, "disagree": 0}, "on_each_pair's_order": {"agree": 0, "disagree": 0, "too_close_to_tell": 1}, "mean_difference": -1.5, "mean_absolute_difference_as_percent_of_the_mean_size": 4.7, "mean_absolute_difference_in_changes_between_members_as_percent_of_their_mean_size": 44.4}}}]}